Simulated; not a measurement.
{"formula": "K3P7", "space_group": "P4_1", "property": "Bader charges", "method": {"name": "r²SCAN+rVV10, with Bader's analysis of the density", "program": "our DFT code", "known_error": "In our tests on over 100 crystals, our DFT code's and VASP's mean charges of an element differed by 0.01 e in the median, and by about 0.3 e at most, in perchlorates, where our DFT code's match a calculation with all the electrons."}, "notes": ["Sites are numbered by element in the order of the structure's list, and are given only where an element's atoms differ by 0.05 e or more.", "A Bader charge is not an oxidation state: in a salt it's usually smaller, and in an alloy it also counts how the atoms share the space.", "Our own script averages the atoms' charges, and gives any maximum of the density on a bond between two like atoms of a non-metal or metalloid to those atoms.", "The remaining notes are on the crystal's structure and ground state.", "The gap in r²SCAN+rVV10 is typically 20 to 30% too narrow, by our tests."], "caution": "The crystal's structure or ground state is in some doubt; see the notes after the results.", "values": {"mean_charges_e": {"K": 0.81, "P": -0.35}, "charges_of_unlike_sites_e": {"P1": -0.3, "P2": -0.27, "P3": -0.27, "P4": -0.41, "P5": -0.46, "P6": -0.27, "P7": -0.46}, "mean_basin_volumes_Å3": {"K": 22.9, "P": 29.3}}, "structure": {"cell": {"a": 8.404, "c": 15.647}, "sites": [["K", "4a", 0.0364, 0.1587, 0.0063], ["K", "4a", 0.2524, 0.3816, 0.5], ["K", "4a", 0.2624, 0.5861, 0.9046], ["P", "4a", -0.0016, 0.6773, 0.301], ["P", "4a", 0.0273, 0.3548, 0.1872], ["P", "4a", 0.0139, 0.7393, 0.157], ["P", "4a", 0.1031, 0.4465, 0.3108], ["P", "4a", 0.1221, 0.5354, 0.1006], ["P", "4a", 0.218, 0.3504, 0.7165], ["P", "4a", 0.2288, 0.5964, 0.6851]], "relaxed_in": "r²SCAN+rVV10", "starting_structure": "a guess, made by putting other elements into another crystal's structure, and relaxing or resizing it with learned potentials"}, "ground_state": {"method": "r²SCAN+rVV10", "program": "our DFT code", "energy_above_hull_meV_per_atom": 0, "magnetic_order": "none"}, "notes_on_the_results": {"notes": ["The remaining notes are on the crystal's structure and ground state.", "Learned potentials relaxed some other structures of this formula and put them higher, and DFT didn't calculate them, so one may still be lower."]}, "run_times": {"this_property": ["Our DFT code, r²SCAN+rVV10 single point with Bader charges (40 atoms, 75 k-points): 39 s on 16 vCPUs (Intel Xeon)."]}}